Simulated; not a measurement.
{"series": "Adsorption of RuO4 on TiN(111), beyond DFT", "what_changes": "how the surface is ended", "about": "These values are gathered from the members' own records, and the series may have further members that aren't given here. A pair of members is compared in the methods that have both. The methods disagree on it if two put it in opposite orders, each by more than any stated margin, and it's otherwise too close to tell if one is within that margin. Signs are counted likewise. A percentage is null where the mean size is within the margin. Agreement between methods doesn't show that they're right.", "quantities": [{"quantity": "adsorption energy, in eV", "methods_and_checks": ["Plane-wave PAW DFT, with one adsorbate in a periodic slab's cell. A learned potential proposed the poses, r²SCAN+rVV10 relaxed the best, and the other functionals took its lowest structure, which they relaxed again on metals and left as it was elsewhere, so another form may be lower in them. Each value is for the lowest structure found in which the adsorbate stays whole, counted from the clean slab and the free adsorbate, and is negative for binding. A member that reacted in every start, or in effect in its lowest structure, is missing. Reactions weren't searched for and no barrier was calculated, so a member with no remark on a lower product may be only metastable too. Members can also differ in their cell, as each one's coverage shows, and unlike surfaces in their slab's thickness and in how fully they're ended. The methods beyond DFT are single points on r²SCAN+rVV10's structures. The RPA takes the whole slab and PBEsol's orbitals, and rSE adds renormalised single excitations. A CCSD(T)-corrected value is RPA+rSE's on the slab, or failing that r²SCAN+rVV10's, plus CCSD(T)'s difference from it on a capped cluster."], "members": [{"member": "TiN(111), with a full layer of NH in the places of the next N", "note": "1.1 per nm²; O bonded to the surface's Ti at 1.92 Å, hydrogen-bonded, with 3 Ti–N bonds of the slab opened; in r²SCAN+rVV10 its class is unchecked against measurements; in RPA its class is unchecked against measurements", "RPA": -2.43, "r²SCAN+rVV10": -2.78, "rev-vdW-DF2": -2.09, "vdW-DF2": -3.02}, {"member": "TiN(111), with a full layer of O in the places of the next N, and H on one O in three", "note": "1.1 per nm²; O bonded to the surface's Ti at 1.77 Å, with 1 Ru–O bond much stretched, with 6 Ti–N bonds of the slab opened; in r²SCAN+rVV10 its class is unchecked against measurements; its own record has a doubt; in RPA its class is unchecked against measurements", "RPA": -3.59, "r²SCAN+rVV10": -4.02, "rev-vdW-DF2": -3.03, "vdW-DF2": -4.83}], "agreement": {"margin": 0.05, "all methods": {"on_each_member's_sign": {"agree": 2, "disagree": 0}, "on_each_pair's_order": {"agree": 1, "disagree": 0}}, "r²SCAN+rVV10 against RPA": {"on_each_member's_sign": {"agree": 2, "disagree": 0}, "on_each_pair's_order": {"agree": 1, "disagree": 0}, "mean_difference": -0.39, "mean_absolute_difference_as_percent_of_the_mean_size": 13.0, "mean_absolute_difference_in_changes_between_members_as_percent_of_their_mean_size": 6.9}, "rev-vdW-DF2 against RPA": {"on_each_member's_sign": {"agree": 2, "disagree": 0}, "on_each_pair's_order": {"agree": 1, "disagree": 0}, "mean_difference": 0.45, "mean_absolute_difference_as_percent_of_the_mean_size": 15.0, "mean_absolute_difference_in_changes_between_members_as_percent_of_their_mean_size": 19.0}, "vdW-DF2 against RPA": {"on_each_member's_sign": {"agree": 2, "disagree": 0}, "on_each_pair's_order": {"agree": 1, "disagree": 0}, "mean_difference": -0.915, "mean_absolute_difference_as_percent_of_the_mean_size": 30.4, "mean_absolute_difference_in_changes_between_members_as_percent_of_their_mean_size": 56.0}}}]}